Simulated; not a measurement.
{"material": "P6₃mc CdS(11-20) on R-3m MgCN₂(01-12)", "family": "junctions of semiconductors and insulators", "design": {"substrate": "MgCN2", "film": "CdS", "fit": 1}, "method": "One abrupt interface between two stoichiometric slabs in vacuum, at 0 K, with the film strained to the substrate. Indices are on the axes of each space group's standard setting. Each crystal was relaxed beforehand in r²SCAN+rVV10 in VASP. The learned potential PET-MAD ranked its faces and endings, and with D3 chose the arrangement, and but for magnetic metals and some other magnets set the film's thinning and inner displacements and each slab's far face, which DFT holds as they are. r²SCAN+rVV10 in our DFT code (PAW, 480 eV, dipole correction) relaxed up to 6 Å on each side of the interface, and the same atoms of each slab alone, for up to three pairs of endings. The values are those of the pair with the highest work of separation less the cost of its two cuts, which is the potential's less what the bare slabs gain in DFT. Band edges are those of the unstrained bulk crystals in HSE06, plus any spin–orbit shift from r²SCAN in VASP, lined up by the atoms' potentials in each slab's middle, and followed to the interface along any field there.", "check_against_measurements": {"summary": "The valence offsets were compared with published measurements on 103 pairs, whatever face was measured, and the conduction offsets on 40, many of them derived from measured gaps. They were 0.91 and 0.93 eV off (root mean square). Half of the valence offsets were within 0.38 eV, but 19 missed by over 1 eV, and the worst by 3.9 eV. Sorted afterwards, those with a face that is said to be made neutral by a partly filled plane, or with a warning of a field, did no better than predicting no change, and those with a gap of over 6 eV were about 1.2 eV off. The work and the dipole are unchecked. About a fifth of the library was added after this comparison: most of its magnets, ordered alloys and semimetals, every crystal of over 24 atoms, and those with Pr, Nd or a noble gas.", "properties": {"valence offset": {"bar": "missed, with a mean error in a change of 0.92 eV, against a bar of 0.35 and 1.76 for predicting no change", "least_change_taken_as_resolved": "0.95 eV"}, "conduction offset": {"bar": "missed, with a mean error in a change of 0.70 eV, against a bar of 0.35 and 1.42 for predicting no change", "least_change_taken_as_resolved": "0.95 eV"}}}, "known_limit": "Our DFT code often warns that a k-mesh, which is shifted off Γ, lacks the crystal's symmetry. For 107 bulk crystals with that warning, the HSE06 gaps were within 0.1 eV of VASP's. Its effect on the slabs is untested.", "warnings": ["Nothing tests how far the two crystals would react in time, or whether this interface could be grown. Other faces, endings or oxygen contents can give very different values."], "substrate": {"formula": "MgCN2", "space_group": "R-3m", "lattice_lengths_A": [3.243, 3.243, 14.116], "face": "(01-12)", "cells_in_the_ending": 1, "outer_planes_before_relaxing": "N, MgC at 0.5 Å, N at 0.9 Å, N at 2.6 Å", "on_the_relaxed_bare_face": "each element's outermost atom lies at a depth of 0.0 Å for N, 0.3 Å for C and 0.5 Å for Mg", "hse06_gap_eV": 5.03, "r2scan_rvv10_gap_without_spin_orbit_coupling_eV": 4.21, "spin_orbit_coupling_included": false, "bare_ionisation_energy_eV": 6.16, "bare_electron_affinity_eV": 1.13}, "film": {"formula": "CdS", "space_group": "P6_3mc", "lattice_lengths_A": [4.149, 4.149, 6.761], "face": "(11-20)", "cells_in_the_ending": 1, "outer_planes_before_relaxing": "Cd₂S₂, Cd₂S₂ at 2.1 Å", "on_the_relaxed_bare_face": "each element's outermost atom lies at a depth of 0.0 Å for S and 0.6 Å for Cd", "note": "The lattice lengths are the unstrained crystal's, and the bare levels the strained film's.", "hse06_gap_eV": 2.19, "r2scan_rvv10_gap_without_spin_orbit_coupling_eV": 1.59, "spin_orbit_coupling_included": true, "bare_ionisation_energy_eV": 6.67, "bare_electron_affinity_eV": 4.48}, "fit": "2 cells of CdS(11-20) on 6 of MgCN₂(01-12), with [1-10-1] along [2-1-10], in 98.5 Å² and 240 atoms; the film is strained by +4.5% and −2.9% in the plane and −0.4% along its normal", "values": {"valence_offset_eV": 0.18, "conduction_offset_eV": -2.65, "work_of_separation_J_per_m2": 0.59, "shortest_distance_across_A": 2.43, "interface_dipole_eV": 0.7, "alignment": "straddling (type I), with the lower conduction edge in CdS and the higher valence edge in CdS"}, "standard_errors": {}, "definitions": {"valence_offset_eV": "The film's valence edge less the substrate's.", "conduction_offset_eV": "The film's conduction edge less the substrate's.", "work_of_separation_J_per_m2": "The energy to part the interface into two relaxed slabs, with the film still strained.", "shortest_distance_across_A": "The shortest distance between an atom of the substrate and one of the film.", "interface_dipole_eV": "How far joining raises the film's levels against the substrate's, from where a common vacuum level puts them."}, "search": ["the learned potential PET-MAD, with D3's dispersion, relaxed 32 placings, and has a work of separation of 0.57 J/m² for this one", "MgCN₂ ends, before relaxing and in one cell of its face, in N, MgC at 0.5 Å, N at 0.9 Å, N at 2.6 Å", "CdS ends, before relaxing and in one cell of its face, in Cd₂S₂, Cd₂S₂ at 2.1 Å"], "other_endings": [], "bonding": "shortest distance across 2.43 Å (Cd–N, the film's atom first); contacts within 1.17 times their covalent radii and 0.7 Å of both atoms' shortest: Cd–N 4.1 per nm² at 2.43–2.51 Å, S–Mg 3.0 per nm² at 2.59–2.72 Å", "structure": {"cell_A": [[9.729, 0.0, 0.0], [0.0, 10.128, 0.0], [0.0, 0.0, 50.4]], "symbols": "N Mg C N N Mg C N N Mg C N N Mg C N N Mg C N N Mg C N N Mg C N N Mg C N N Mg C N N Mg C N N Mg C N N Mg C N N Mg C N N Mg C N N Mg C N N Mg C N N Mg C N N Mg C N N Mg C N N Mg C N N Mg C N N Mg C N N Mg C N N Mg C N N Mg C N N Mg C N N Mg C N N Mg C N N Mg C N N Mg C N N Mg C N N Mg C N N Mg C N N Mg C N N Mg C N N Mg C N N Mg C N N Mg C N N Mg C N N Mg C N N Mg C N N Mg C N Cd Cd S S Cd Cd S S Cd Cd S S Cd Cd S S Cd Cd S S Cd Cd S S Cd Cd S S Cd Cd S S Cd Cd S S Cd Cd S S Cd Cd S S Cd Cd S S Cd Cd S S Cd Cd S S Cd Cd S S Cd Cd S S Cd Cd S S Cd Cd S S", "substrate_atoms": 168, "positions_from_the_learned_potential_A": [[1.62, 2.48, 7.59], [3.24, 3.78, 8.03], [1.62, 1.31, 7.92], [1.62, 0.13, 8.28], [3.24, 3.56, 10.16], [1.62, 4.95, 10.53], [9.73, 2.41, 10.58], [9.73, 1.26, 10.99], [1.62, 4.58, 12.71], [0.0, 0.91, 13.16], [1.62, 3.44, 13.16], [1.62, 2.3, 13.61], [3.24, 0.56, 15.32], [1.62, 1.95, 15.77], [3.24, 4.48, 15.77], [0.0, 3.34, 16.22], [1.62, 1.59, 17.93], [0.0, 2.99, 18.38], [1.62, 0.46, 18.38], [1.62, 4.38, 18.83], [3.25, 2.63, 20.55], [1.64, 4.01, 21.04], [0.01, 1.49, 21.08], [0.01, 0.37, 21.57], [1.66, 3.63, 23.28], [9.7, 0.01, 23.79], [1.69, 2.51, 23.78], [1.73, 1.38, 24.28], [1.62, 7.54, 7.59], [3.24, 8.85, 8.03], [1.62, 6.38, 7.92], [1.62, 5.2, 8.28], [3.24, 8.62, 10.16], [1.62, 10.01, 10.53], [9.73, 7.47, 10.58], [9.73, 6.33, 10.99], [1.62, 9.65, 12.71], [0.0, 5.98, 13.16], [1.62, 8.51, 13.16], [1.62, 7.37, 13.61], [3.24, 5.62, 15.32], [1.62, 7.01, 15.77], [3.24, 9.55, 15.77], [0.0, 8.41, 16.22], [1.62, 6.66, 17.93], [0.0, 8.05, 18.38], [1.62, 5.52, 18.38], [1.62, 9.45, 18.83], [3.22, 7.69, 20.54], [1.6, 9.08, 21.03], [0.01, 6.54, 21.05], [0.02, 5.41, 21.52], [1.62, 8.74, 23.35], [0.02, 5.05, 23.69], [1.68, 7.59, 23.77], [1.72, 6.43, 24.16], [4.86, 2.48, 7.59], [6.48, 3.78, 8.03], [4.86, 1.31, 7.92], [4.86, 0.13, 8.28], [6.48, 3.56, 10.16], [4.86, 4.95, 10.53], [3.24, 2.41, 10.58], [3.24, 1.26, 10.99], [4.86, 4.58, 12.71], [3.24, 0.91, 13.16], [4.86, 3.44, 13.16], [4.86, 2.3, 13.61], [6.49, 0.56, 15.32], [4.86, 1.95, 15.77], [6.49, 4.48, 15.77], [3.24, 3.34, 16.22], [4.86, 1.59, 17.93], [3.24, 2.99, 18.38], [4.86, 0.46, 18.38], [4.86, 4.38, 18.83], [6.5, 2.66, 20.53], [4.87, 4.05, 20.95], [3.21, 1.49, 20.98], [3.16, 0.34, 21.39], [4.94, 3.8, 23.06], [3.29, 0.02, 23.53], [4.89, 2.61, 23.36], [4.82, 1.44, 23.62], [4.86, 7.54, 7.59], [6.48, 8.85, 8.03], [4.86, 6.38, 7.92], [4.86, 5.2, 8.28], [6.48, 8.62, 10.16], [4.86, 10.01, 10.53], [3.24, 7.47, 10.58], [3.24, 6.33, 10.99], [4.86, 9.65, 12.71], [3.24, 5.98, 13.16], [4.86, 8.51, 13.16], [4.86, 7.37, 13.61], [6.49, 5.62, 15.32], [4.86, 7.01, 15.77], [6.49, 9.55, 15.77], [3.24, 8.41, 16.22], [4.86, 6.66, 17.93], [3.24, 8.05, 18.38], [4.86, 5.52, 18.38], [4.86, 9.45, 18.83], [6.48, 7.72, 20.52], [4.84, 9.09, 20.96], [3.22, 6.56, 20.99], [3.21, 5.42, 21.43], [4.85, 8.78, 23.08], [3.36, 5.09, 23.6], [4.89, 7.63, 23.51], [4.94, 6.49, 23.91], [8.11, 2.48, 7.59], [9.73, 3.78, 8.03], [8.11, 1.31, 7.92], [8.11, 0.13, 8.28], [9.73, 3.56, 10.16], [8.11, 4.95, 10.53], [6.48, 2.41, 10.58], [6.49, 1.26, 10.99], [8.11, 4.58, 12.71], [6.49, 0.91, 13.16], [8.11, 3.44, 13.16], [8.11, 2.3, 13.61], [9.73, 0.56, 15.32], [8.11, 1.95, 15.77], [9.73, 4.48, 15.77], [6.49, 3.34, 16.22], [8.11, 1.59, 17.93], [6.49, 2.99, 18.38], [8.11, 0.46, 18.38], [8.11, 4.38, 18.83], [0.01, 2.61, 20.58], [8.13, 4.01, 21.0], [6.5, 1.5, 20.93], [6.5, 0.35, 21.32], [8.08, 3.67, 23.27], [6.39, 0.06, 23.42], [8.01, 2.54, 23.74], [7.95, 1.39, 24.16], [8.11, 7.54, 7.59], [9.73, 8.85, 8.03], [8.11, 6.38, 7.92], [8.11, 5.2, 8.28], [9.73, 8.62, 10.16], [8.11, 10.01, 10.53], [6.48, 7.47, 10.58], [6.49, 6.33, 10.99], [8.11, 9.65, 12.71], [6.49, 5.98, 13.16], [8.11, 8.51, 13.16], [8.11, 7.37, 13.61], [9.73, 5.62, 15.32], [8.11, 7.01, 15.77], [9.73, 9.55, 15.77], [6.49, 8.41, 16.22], [8.11, 6.66, 17.93], [6.49, 8.05, 18.38], [8.11, 5.52, 18.38], [8.11, 9.45, 18.83], [9.72, 7.67, 20.59], [8.11, 9.1, 20.99], [6.52, 6.57, 20.93], [6.56, 5.43, 21.35], [8.03, 8.78, 23.16], [6.48, 5.16, 23.45], [8.04, 7.63, 23.57], [8.07, 6.49, 24.0], [7.06, 0.35, 42.18], [3.54, 1.78, 42.2], [4.15, 4.09, 42.81], [4.76, 9.87, 42.78], [4.62, 8.48, 40.69], [5.49, 4.3, 40.7], [1.59, 1.59, 40.61], [7.19, 2.33, 40.61], [7.08, 0.88, 38.52], [3.05, 1.75, 38.53], [4.01, 4.1, 38.6], [4.76, 9.97, 38.59], [4.63, 8.52, 36.51], [5.43, 4.29, 36.51], [1.54, 1.58, 36.51], [7.19, 2.4, 36.51], [7.06, 0.92, 34.44], [3.0, 1.76, 34.44], [3.97, 4.11, 34.44], [4.76, 10.0, 34.44], [4.63, 8.52, 32.37], [5.43, 4.29, 32.38], [1.54, 1.58, 32.38], [7.19, 2.4, 32.37], [7.05, 0.91, 30.32], [3.06, 1.77, 30.35], [4.01, 4.13, 30.29], [4.75, 9.98, 30.32], [4.68, 8.56, 28.19], [5.37, 4.34, 28.12], [1.57, 1.58, 28.31], [7.13, 2.44, 28.29], [7.17, 0.79, 26.42], [3.11, 1.77, 26.31], [3.87, 4.16, 26.12], [4.79, 10.0, 26.17], [2.19, 5.42, 42.18], [8.41, 6.85, 42.2], [9.01, 9.15, 42.81], [9.62, 4.8, 42.78], [9.48, 3.41, 40.69], [0.63, 9.36, 40.7], [6.45, 6.65, 40.61], [2.33, 7.4, 40.61], [2.22, 5.94, 38.52], [7.91, 6.81, 38.53], [8.87, 9.17, 38.6], [9.63, 4.9, 38.59], [9.49, 3.45, 36.51], [0.57, 9.35, 36.51], [6.4, 6.65, 36.51], [2.33, 7.47, 36.51], [2.2, 5.98, 34.44], [7.86, 6.82, 34.44], [8.84, 9.18, 34.44], [9.63, 4.94, 34.44], [9.49, 3.45, 32.37], [0.57, 9.35, 32.38], [6.4, 6.65, 32.38], [2.33, 7.47, 32.37], [2.23, 5.96, 30.34], [7.85, 6.8, 30.29], [8.81, 9.17, 30.33], [9.62, 4.95, 30.33], [9.49, 3.36, 28.34], [0.63, 9.36, 28.33], [6.42, 6.67, 28.19], [2.37, 7.48, 28.3], [2.02, 5.81, 26.5], [8.2, 6.87, 26.41], [9.05, 9.23, 26.21], [9.51, 4.74, 26.26]], "relaxed_positions_A": [[1.62, 2.48, 7.59], [3.24, 3.78, 8.03], [1.62, 1.31, 7.92], [1.62, 0.13, 8.28], [3.24, 3.56, 10.16], [1.62, 4.95, 10.53], [9.73, 2.41, 10.58], [9.73, 1.26, 10.99], [1.62, 4.58, 12.71], [0.0, 0.91, 13.16], [1.62, 3.44, 13.16], [1.62, 2.3, 13.61], [3.24, 0.56, 15.32], [1.62, 1.95, 15.77], [3.24, 4.48, 15.77], [0.0, 3.34, 16.22], [1.62, 1.59, 17.93], [0.0, 2.99, 18.38], [1.62, 0.46, 18.38], [1.62, 4.38, 18.83], [3.26, 2.64, 20.55], [1.64, 4.01, 21.04], [0.01, 1.49, 21.07], [0.01, 0.37, 21.57], [1.66, 3.63, 23.27], [9.7, 0.02, 23.8], [1.68, 2.51, 23.77], [1.72, 1.39, 24.28], [1.62, 7.54, 7.59], [3.24, 8.85, 8.03], [1.62, 6.38, 7.92], [1.62, 5.2, 8.28], [3.24, 8.62, 10.16], [1.62, 10.01, 10.53], [9.73, 7.47, 10.58], [9.73, 6.33, 10.99], [1.62, 9.65, 12.71], [0.0, 5.98, 13.16], [1.62, 8.51, 13.16], [1.62, 7.37, 13.61], [3.24, 5.62, 15.32], [1.62, 7.01, 15.77], [3.24, 9.55, 15.77], [0.0, 8.41, 16.22], [1.62, 6.66, 17.93], [0.0, 8.05, 18.38], [1.62, 5.52, 18.38], [1.62, 9.45, 18.83], [3.21, 7.69, 20.54], [1.59, 9.08, 21.04], [0.01, 6.55, 21.05], [0.03, 5.41, 21.52], [1.62, 8.74, 23.33], [0.02, 5.06, 23.7], [1.68, 7.6, 23.76], [1.72, 6.44, 24.17], [4.86, 2.48, 7.59], [6.48, 3.78, 8.03], [4.86, 1.31, 7.92], [4.86, 0.13, 8.28], [6.48, 3.56, 10.16], [4.86, 4.95, 10.53], [3.24, 2.41, 10.58], [3.24, 1.26, 10.99], [4.86, 4.58, 12.71], [3.24, 0.91, 13.16], [4.86, 3.44, 13.16], [4.86, 2.3, 13.61], [6.49, 0.56, 15.32], [4.86, 1.95, 15.77], [6.49, 4.48, 15.77], [3.24, 3.34, 16.22], [4.86, 1.59, 17.93], [3.24, 2.99, 18.38], [4.86, 0.46, 18.38], [4.86, 4.38, 18.83], [6.5, 2.66, 20.53], [4.88, 4.06, 20.96], [3.21, 1.49, 20.97], [3.16, 0.34, 21.39], [4.96, 3.82, 23.08], [3.28, 0.03, 23.53], [4.89, 2.62, 23.37], [4.81, 1.45, 23.64], [4.86, 7.54, 7.59], [6.48, 8.85, 8.03], [4.86, 6.38, 7.92], [4.86, 5.2, 8.28], [6.48, 8.62, 10.16], [4.86, 10.01, 10.53], [3.24, 7.47, 10.58], [3.24, 6.33, 10.99], [4.86, 9.65, 12.71], [3.24, 5.98, 13.16], [4.86, 8.51, 13.16], [4.86, 7.37, 13.61], [6.49, 5.62, 15.32], [4.86, 7.01, 15.77], [6.49, 9.55, 15.77], [3.24, 8.41, 16.22], [4.86, 6.66, 17.93], [3.24, 8.05, 18.38], [4.86, 5.52, 18.38], [4.86, 9.45, 18.83], [6.48, 7.73, 20.52], [4.84, 9.09, 20.96], [3.22, 6.56, 20.99], [3.22, 5.42, 21.44], [4.84, 8.79, 23.09], [3.36, 5.1, 23.62], [4.89, 7.64, 23.53], [4.94, 6.51, 23.96], [8.11, 2.48, 7.59], [9.73, 3.78, 8.03], [8.11, 1.31, 7.92], [8.11, 0.13, 8.28], [9.73, 3.56, 10.16], [8.11, 4.95, 10.53], [6.48, 2.41, 10.58], [6.49, 1.26, 10.99], [8.11, 4.58, 12.71], [6.49, 0.91, 13.16], [8.11, 3.44, 13.16], [8.11, 2.3, 13.61], [9.73, 0.56, 15.32], [8.11, 1.95, 15.77], [9.73, 4.48, 15.77], [6.49, 3.34, 16.22], [8.11, 1.59, 17.93], [6.49, 2.99, 18.38], [8.11, 0.46, 18.38], [8.11, 4.38, 18.83], [0.01, 2.62, 20.58], [8.13, 4.01, 21.01], [6.5, 1.51, 20.93], [6.5, 0.36, 21.32], [8.08, 3.67, 23.26], [6.38, 0.07, 23.42], [8.01, 2.54, 23.73], [7.95, 1.4, 24.18], [8.11, 7.54, 7.59], [9.73, 8.85, 8.03], [8.11, 6.38, 7.92], [8.11, 5.2, 8.28], [9.73, 8.62, 10.16], [8.11, 10.01, 10.53], [6.48, 7.47, 10.58], [6.49, 6.33, 10.99], [8.11, 9.65, 12.71], [6.49, 5.98, 13.16], [8.11, 8.51, 13.16], [8.11, 7.37, 13.61], [9.73, 5.62, 15.32], [8.11, 7.01, 15.77], [9.73, 9.55, 15.77], [6.49, 8.41, 16.22], [8.11, 6.66, 17.93], [6.49, 8.05, 18.38], [8.11, 5.52, 18.38], [8.11, 9.45, 18.83], [9.72, 7.68, 20.59], [8.11, 9.11, 21.0], [6.52, 6.58, 20.93], [6.56, 5.43, 21.35], [8.02, 8.8, 23.16], [6.49, 5.18, 23.46], [8.04, 7.64, 23.57], [8.08, 6.5, 24.01], [7.06, 0.36, 42.19], [3.54, 1.78, 42.2], [4.14, 4.09, 42.81], [4.75, 9.87, 42.79], [4.61, 8.48, 40.7], [5.49, 4.3, 40.71], [1.59, 1.59, 40.61], [7.19, 2.33, 40.62], [7.08, 0.88, 38.52], [3.05, 1.75, 38.53], [4.01, 4.1, 38.6], [4.76, 9.97, 38.59], [4.63, 8.52, 36.51], [5.43, 4.29, 36.51], [1.54, 1.58, 36.51], [7.19, 2.4, 36.51], [7.06, 0.92, 34.44], [3.0, 1.76, 34.45], [3.97, 4.12, 34.45], [4.76, 10.0, 34.45], [4.63, 8.52, 32.38], [5.43, 4.29, 32.38], [1.54, 1.58, 32.38], [7.19, 2.4, 32.38], [7.04, 0.9, 30.34], [3.06, 1.76, 30.36], [4.0, 4.13, 30.29], [4.74, 9.97, 30.31], [4.68, 8.53, 28.18], [5.38, 4.33, 28.13], [1.57, 1.58, 28.31], [7.13, 2.43, 28.29], [7.18, 0.78, 26.42], [3.13, 1.77, 26.32], [3.86, 4.16, 26.12], [4.8, 9.99, 26.16], [2.19, 5.42, 42.19], [8.4, 6.85, 42.2], [9.01, 9.15, 42.81], [9.62, 4.81, 42.79], [9.48, 3.42, 40.7], [0.63, 9.36, 40.71], [6.45, 6.65, 40.61], [2.32, 7.4, 40.62], [2.22, 5.94, 38.52], [7.91, 6.81, 38.53], [8.87, 9.17, 38.6], [9.63, 4.9, 38.59], [9.49, 3.45, 36.51], [0.57, 9.35, 36.51], [6.4, 6.65, 36.51], [2.33, 7.47, 36.51], [2.19, 5.99, 34.44], [7.86, 6.82, 34.45], [8.83, 9.18, 34.45], [9.62, 4.94, 34.45], [9.49, 3.45, 32.38], [0.57, 9.35, 32.38], [6.4, 6.65, 32.38], [2.33, 7.47, 32.38], [2.23, 5.95, 30.35], [7.84, 6.8, 30.3], [8.8, 9.17, 30.33], [9.62, 4.95, 30.33], [9.49, 3.35, 28.36], [0.63, 9.37, 28.35], [6.43, 6.66, 28.18], [2.36, 7.49, 28.31], [2.01, 5.82, 26.51], [8.21, 6.86, 26.41], [9.06, 9.22, 26.21], [9.51, 4.72, 26.25]], "largest_force_eV_per_A": 0.045}, "run_times": ["structure search with the learned potential PET-MAD and D3 (240 atoms): 633 s on 16 vCPUs (AMD EPYC).", "r²SCAN+rVV10 potentials and edges of a bulk crystal in our DFT code, 2 runs (4 atoms): 4 to 5 s each on 16 vCPUs (AMD EPYC, Intel Xeon).", "HSE06 band edges of a bulk crystal in our DFT code, 2 runs (4 atoms): 6 to 23 s each on 16 vCPUs (AMD EPYC, Intel Xeon).", "r²SCAN+rVV10 relaxation of a slab in our DFT code, 3 runs (72 to 240 atoms): 46 to 392 s each on 16 vCPUs (Intel Xeon).", "r²SCAN+rVV10 single point of a slab in our DFT code, 3 runs (72 to 240 atoms): 45 to 209 s each on 16 vCPUs (Intel Xeon)."]}